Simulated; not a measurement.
{"reaction": "TaF5 + SiH4 → Ta(SiH3)F4 + HF", "what": "Silylation in the gas: the SiH3 of SiH4 takes the place of F on Ta, and that leaves with its H.", "about": "One reaction of two uncharged molecules in the gas. The first is a precursor for atomic layer or chemical vapour deposition, a fragment of one or the product of its earlier exchanges, and the other a co-reactant, etchant, by-product or radical that it may meet. Such reactions run where doses overlap, and are only analogues of those on a surface. The reaction was listed by rule, so the same pair may react faster in another way, and its molecules may never have been made. Each is taken as a monomer, though some, such as BH3 and many of Al's, dimerise. Formulas show which atoms are joined, and no multiple bonds.", "method": {"program": "PySCF 2.15.1, in Gaussian basis sets with density fitting. Elements beyond Kr have scalar-relativistic core potentials, and lighter ones no relativity.", "search": "The learned potential OrbMol-v2 searched each molecule's shapes, conformers and spins. It sought the path from random guesses with the bonds half made, and by drawing the free molecules together, and followed each saddle down on both sides. Isomers of one complex are taken to interconvert freely.", "structures": "The lowest few forms of each molecule and the lowest path's saddles were relaxed in ωB97X-D3(BJ), in def2-TZVP with def2-SVP on C and H. So were that path's intermediates, and the reactants' complex and the deepest one where the potential binds them by over 34 kJ/mol, in one whole spin. That functional also gave the harmonic vibrations (by finite differences), the dipoles, the Mayer bond orders and the Hirshfeld charges, whose free atoms are spherical, spin-restricted Hartree–Fock ones.", "energies": "Single points on those structures in def2-TZVPD, with no counterpoise correction. ωB97M-V is the main method, and each molecule has the spin that is lowest in it. Open shells are unrestricted, and so is a singlet saddle, pair's complex or molecule with a partly filled d shell, where ωB97X-D3(BJ) finds that lower. Those states were tested for stability only in that functional, from which the others start. The d⁰ molecules of Cr, Ru and Os were tested too, unless a doubt says otherwise, but are taken as open shells only where all four functionals prefer that by 8 kJ/mol or more, since exact exchange favours it. Other singlet molecules are restricted and untested. r²SCAN has no exact exchange, and usually puts barriers too low. Spin–orbit coupling is left out, but for the levels of free O, OH and halogen atoms, which are from separate first-order PBE0 runs in our DFT code.", "CCSD(T)": "On restricted Hartree–Fock orbitals with a frozen core, in def2-TZVPP, plus MP2's change on going to def2-QZVPP. It isn't extrapolated to a complete basis. Transition metals' outer s and p shells, and the d shells of Ga to Br and In to I, are correlated in these valence bases with no counterpoise correction, which overbinds their saddles and complexes (by up to 26 kJ/mol, or 39%, in a few tests in MP2).", "thermal_terms": "Ideal gases at 1 bar, of rigid rotors with unscaled harmonic vibrations, each in one conformer. The entropy of modes under about 100 cm⁻¹ is damped by Grimme's formula. All the methods share these terms.", "rates": "Transition-state theory from the free reactants over each saddle, with Eckart's tunnelling. That is in series with their meeting, as hard spheres 5 Å across, and with the products' parting, by detailed balance with such a meeting (or for a single product, with its falling apart at kT/h). They're forward rates, in the limit of high pressure, with any complex in a steady state. An error of 10 kJ/mol changes one eightfold at 300 °C. The shared entropies' error can be tenfold too, and isn't in the spread."}, "known_errors": ["Against measurements on small molecules, ωB97M-V missed three of our five marks. Its reaction enthalpies are off by 7 kJ/mol on average (8%) in 27 cases with no transition metal, which passed, and by 20 (24%) in 14 with one, which missed. Its 16 rates of abstraction are off threefold on average, which passed. Its 12 other rates are off twentyfold, and their changes between like cases by 106%, which missed. The worst are its only two of transition metals: Ti(NMe2)4 with NH3 is ten million times too slow, for no known reason, and Fe(CO)4 with H2, which changes spin, 20,000 times too fast. Its 20 activation energies are off by 7 kJ/mol (42%), which missed. In that order CCSD(T), which lacks that Ti case, is off by 6%, 16%, elevenfold, eightfold and 21%. Four more cases have no calculated rate. Nearly all the rates are of silanes and germanes, and none is of Mo, W, Ru, Rh or Ir, nor of an exchange between centres, a silylation, an addition to an oxo or a transfer of O.", "In 47 random cases with a rate, most of them small, a separate search from other random starts gave one over ten times higher in 1 (2%), by 300,000 times, and over ten times lower in 2.", "DFT refines only the potential's lowest saddle for a stage, unless that fails. "], "molecules": {"TaF5": {"spin": "singlet", "reacting_bonds": ["Ta–F 1.85 Å, order 1.07"], "charges_e": ["Ta +1.04"], "dipole_D": 0.01, "symmetry_number": 6}, "SiH4": {"spin": "singlet", "reacting_bonds": ["H–Si 1.48 Å, order 0.96"], "dipole_D": 0.0, "symmetry_number": 12}, "Ta(SiH3)F4": {"spin": "singlet", "reacting_bonds": ["Ta–Si 2.62 Å, order 0.99"], "charges_e": ["Ta +0.83"], "dipole_D": 0.47, "symmetry_number": 2}, "HF": {"spin": "singlet", "reacting_bonds": ["H–F 0.93 Å, order 0.97"], "dipole_D": 1.9, "symmetry_number": 1}}, "reaction_enthalpy_at_298_K_kJ_mol": {"ωB97M-V": 175.5, "PW6B95-D3(BJ)": 168.9, "PBE0-D3(BJ)": 161.3, "r²SCAN-D4": 182.1, "CCSD(T)": 174.0, "range": "20.8 kJ/mol, 12% of their mean size", "signs": "agree"}, "of_which_zero_point_kJ_mol": 0.6, "reaction_entropy_at_298_K_J_mol_K": 19.4, "ωB97M-V_reaction_free_energy_at_1_bar_kJ_mol": {"100 °C": 168.5, "200 °C": 166.7, "300 °C": 164.8, "400 °C": 162.7}, "paths": [{"whole_spin": "singlet", "tries": 192, "path": "The lowest found. A lower one may exist.", "stages": [{"saddle_between": "the reactants' complex and the products' complex, by descents in DFT", "imaginary_mode_cm-1": "200i", "enthalpy_over_the_free_reactants_at_298_K_kJ_mol": {"ωB97M-V": 185.1, "PW6B95-D3(BJ)": 177.4, "PBE0-D3(BJ)": 167.8, "r²SCAN-D4": 174.2, "CCSD(T)": 185.8, "range": "18.0 kJ/mol, 10% of their mean size", "signs": "agree"}, "of_which_zero_point_kJ_mol": 4.4, "entropy_at_298_K_J_mol_K": -127.7, "parting": ["Ta–F 2.33 Å, order 0.29", "H–Si 2.24 Å, order 0.11"], "forming": ["Ta–Si 2.66 Å, order 0.88", "H–F 0.98 Å, order 0.79"], "charge_on_the_first_reactants_atoms_e": -0.12, "structure_Å": "Ta 0.00 0.00 0.00; F 1.77 -0.09 0.55; F 0.18 1.49 -1.13; F -0.10 -1.19 -1.41; F 0.23 1.48 1.78; F -0.70 -1.22 1.24; Si -2.44 1.01 0.26; H -2.85 2.32 -0.30; H -3.42 0.53 1.27; H -0.72 1.60 1.57; H -2.45 0.01 -0.88"}]}], "rates": {"°C": [100, 200, 300, 400], "log10_rate_constant_cm3_per_molecule_and_s": {"ωB97M-V": [-39.0, -33.3, -29.5, -26.8], "PW6B95-D3(BJ)": [-37.9, -32.4, -28.8, -26.3], "PBE0-D3(BJ)": [-36.6, -31.4, -28.0, -25.5], "r²SCAN-D4": [-37.5, -32.1, -28.5, -26.0], "CCSD(T)": [-39.1, -33.4, -29.6, -26.9], "range": [2.5, 2.0, 1.6, 1.4]}, "ωB97M-V_log10_chance_per_collision": [-29.6, -24.0, -20.2, -17.6], "ωB97M-V_limited_at_300_°C_by": "a saddle", "ωB97M-V_tunnelling_factor_at_the_highest_saddle": [1.0, 1.0, 1.0, 1.0]}, "run_times": ["search over shapes, conformers and spins, with the learned potential OrbMol-v2, 4 runs (2 to 9 atoms): 12 to 40 s each on 4 vCPUs (AMD EPYC, Intel Xeon).", "ωB97X-D3(BJ) relaxations and vibrations, and single points in four functionals, in PySCF, 2 runs (6 to 9 atoms): 149 to 229 s each on 8 vCPUs (AMD EPYC).", "ωB97X-D3(BJ) relaxations and vibrations, and single points in four functionals, in PySCF, 2 runs (2 to 5 atoms): 10 to 24 s each on 4 vCPUs (AMD EPYC).", "search for a reaction's path, with the learned potential OrbMol-v2, 2 runs (11 atoms): 147 to 390 s each on 16 vCPUs (AMD EPYC, Intel Xeon).", "ωB97X-D3(BJ) saddle search and vibrations, and single points in four functionals, in PySCF (11 atoms): 2,154 s on 8 vCPUs (AMD EPYC).", "CCSD(T) in a triple-zeta basis, and MP2 in that and a quadruple-zeta one, in PySCF, 2 runs (9 to 11 atoms): 874 to 1,346 s each on 16 vCPUs (AMD EPYC, Intel Xeon).", "CCSD(T) in a triple-zeta basis, and MP2 in that and a quadruple-zeta one, in PySCF (6 atoms): 641 s on 8 vCPUs (AMD EPYC).", "CCSD(T) in a triple-zeta basis, and MP2 in that and a quadruple-zeta one, in PySCF, 2 runs (2 to 5 atoms): 4 to 38 s each on 4 vCPUs (AMD EPYC)."]}